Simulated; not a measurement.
{"formula": "Cs4GeCl6", "space_group": "R-3c", "property": "effective masses", "method": {"name": "r²SCAN+rVV10 without spin–orbit coupling or phonons, as the bare bands' conductivity masses, averaged over each edge's carriers at 300 K", "program": "The DFT code and BoltzTraP2 26.3.1", "known_error": "We have no test on bands as narrow as its holes', whose masses depend strongly on the functional, and whose real carriers often hop as small polarons, while in our tests the electrons' masses of 12 semiconductors were 8% off HSE06's."}, "notes": ["A carrier's mass is the harmonic mean over directions.", "The distance to the next band is the least at one k-point, among the states within 0.1 eV of the edge.", "The remaining notes are on the crystal's structure and ground state.", "The gap of a halide in r²SCAN+rVV10 is typically 25 to 35% too narrow, by our tests."], "structure": {"cell": {"a": 12.809, "c": 16.435}, "sites": [["Cs", "6a", 0, 0, 0.25], ["Cs", "18e", 0.3687, 0, 0.25], ["Ge", "6b", 0, 0, 0], ["Cl", "36f", 0.023, 0.1828, 0.4048]], "relaxed_in": "r²SCAN+rVV10", "starting_structure": "a guess, made by putting other elements into another crystal's structure, and relaxing or resizing it with learned potentials"}, "values": {"electron_mass_mₑ": 1.1, "electron_masses_by_direction_mₑ": {"in the ab plane": 1.1, "along c": 1.3}, "electron_density_of_states_mass_mₑ": 1.1, "effective_density_of_conduction_states_at_300_K_per_cm3": 2.9e+19, "conduction_bottom_at": "Γ", "distance_to_the_next_conduction_band_eV": 0.26, "hole_mass_mₑ": 8.6, "hole_masses_by_direction_mₑ": {"in the ab plane": 6.7, "along c": 20}, "hole_density_of_states_mass_mₑ": 9.9, "effective_density_of_valence_states_at_300_K_per_cm3": 7.8e+20, "valence_top_at": "Γ", "distance_to_the_next_valence_band_eV": 0.0}, "ground_state": {"method": "r²SCAN+rVV10", "program": "dft", "energy_above_hull_meV_per_atom": 25, "magnetic_order": "none"}, "run_times": {"this_property": ["r²SCAN+rVV10 single point with band energies, 5 runs (22 atoms, 3×3×3 k-mesh): from 9 s (bands at 14 k-points) to 76 s (bands at 320 k-points) on 16 vCPUs (Intel Xeon), summing to 3.8 min.", "BoltzTraP2, band interpolation and Boltzmann transport (22 atoms, 8 bands, 140 irreducible k-points): 3 s on 4 vCPUs (Intel Xeon).", "Together these used 61 vCPU-minutes."]}}